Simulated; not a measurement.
{"reaction": "CuCl + SiH2Cl2 → Cu(SiH2Cl)Cl2", "what": "Oxidative addition in the gas: the metal inserts into the Si–Cl bond of SiH2Cl2.", "about": "One reaction of two uncharged molecules in the gas. The first is a precursor for atomic layer or chemical vapour deposition, a fragment of one or the product of its earlier exchanges, and the other a co-reactant, etchant, by-product or radical that it may meet. Such reactions run where doses overlap, and are only analogues of those on a surface. The reaction was listed by rule, so the same pair may react faster in another way, and its molecules may never have been made. Each is taken as a monomer, though some, such as BH3 and many of Al's, dimerise. Formulas show which atoms are joined, and no multiple bonds.", "method": {"program": "PySCF 2.15.1, in Gaussian basis sets with density fitting. Elements beyond Kr have scalar-relativistic core potentials, and lighter ones no relativity.", "search": "The learned potential OrbMol-v2 searched each molecule's shapes, conformers and spins. It sought the path from random guesses with the bonds half made, and by drawing the free molecules together, and followed each saddle down on both sides. Isomers of one complex are taken to interconvert freely.", "structures": "The lowest few forms of each molecule and the lowest path's saddles were relaxed in ωB97X-D3(BJ), in def2-TZVP with def2-SVP on C and H. So were that path's intermediates, and the reactants' complex and the deepest one where the potential binds them by over 34 kJ/mol, in one whole spin. That functional also gave the harmonic vibrations (by finite differences), the dipoles, the Mayer bond orders and the Hirshfeld charges, whose free atoms are spherical, spin-restricted Hartree–Fock ones.", "energies": "Single points on those structures in def2-TZVPD, with no counterpoise correction. ωB97M-V is the main method, and each molecule has the spin that is lowest in it. Open shells are unrestricted, and so is a singlet saddle, pair's complex or molecule with a partly filled d shell, where ωB97X-D3(BJ) finds that lower. Those states were tested for stability only in that functional, from which the others start. The d⁰ molecules of Cr, Ru and Os were tested too, unless a doubt says otherwise, but are taken as open shells only where all four functionals prefer that by 8 kJ/mol or more, since exact exchange favours it. Other singlet molecules are restricted and untested. r²SCAN has no exact exchange, and usually puts barriers too low. Spin–orbit coupling is left out, but for the levels of free O, OH and halogen atoms, which are from separate first-order PBE0 runs in our DFT code.", "CCSD(T)": "On restricted Hartree–Fock orbitals with a frozen core, in def2-TZVPP, plus MP2's change on going to def2-QZVPP. It isn't extrapolated to a complete basis. Transition metals' outer s and p shells, and the d shells of Ga to Br and In to I, are correlated in these valence bases with no counterpoise correction, which overbinds their saddles and complexes (by up to 26 kJ/mol, or 39%, in a few tests in MP2).", "thermal_terms": "Ideal gases at 1 bar, of rigid rotors with unscaled harmonic vibrations, each in one conformer. The entropy of modes under about 100 cm⁻¹ is damped by Grimme's formula. All the methods share these terms.", "rates": "Transition-state theory from the free reactants over each saddle, with Eckart's tunnelling. That is in series with their meeting, as hard spheres 5 Å across, and with the products' parting, by detailed balance with such a meeting (or for a single product, with its falling apart at kT/h). They're forward rates, in the limit of high pressure, with any complex in a steady state. An error of 10 kJ/mol changes one eightfold at 300 °C. The shared entropies' error can be tenfold too, and isn't in the spread."}, "known_errors": ["Against measurements on small molecules, ωB97M-V missed three of our five marks. Its reaction enthalpies are off by 7 kJ/mol on average (8%) in 27 cases with no transition metal, which passed, and by 20 (24%) in 14 with one, which missed. Its 16 rates of abstraction are off threefold on average, which passed. Its 12 other rates are off twentyfold, and their changes between like cases by 106%, which missed. The worst are its only two of transition metals: Ti(NMe2)4 with NH3 is ten million times too slow, for no known reason, and Fe(CO)4 with H2, which changes spin, 20,000 times too fast. Its 20 activation energies are off by 7 kJ/mol (42%), which missed. In that order CCSD(T), which lacks that Ti case, is off by 6%, 16%, elevenfold, eightfold and 21%. Four more cases have no calculated rate. Nearly all the rates are of silanes and germanes, and none is of Mo, W, Ru, Rh or Ir, nor of an exchange between centres, a silylation, an addition to an oxo or a transfer of O.", "In 47 random cases with a rate, most of them small, a separate search from other random starts gave one over ten times higher in 1 (2%), by 300,000 times, and over ten times lower in 2.", "DFT refines only the potential's lowest saddle for a stage, unless that fails. "], "caution": "Some of these results are doubtful; see the notes after them.", "molecules": {"CuCl": {"spin": "singlet", "charges_e": ["Cu +0.42"], "dipole_D": 5.57, "symmetry_number": 1}, "SiH2Cl2": {"spin": "singlet", "reacting_bonds": ["Si–Cl 2.04 Å, order 1.18"], "charges_e": ["Si +0.35"], "dipole_D": 1.23, "symmetry_number": 2}, "Cu(SiH2Cl)Cl2": {"search": "This form is from a further search, which started from a minimum that was met in seeking a path to it. It's 10 kJ/mol under the first search's in ωB97M-V, from which the path was sought.", "spin": "triplet", "reacting_bonds": ["Cu–Si 2.64 Å, order 0.30", "Cu–Cl 2.08 Å, order 1.09"], "charges_e": ["Cu +0.56"], "dipole_D": 1.87, "symmetry_number": 1}}, "the_parted_bond_in_the_product": "Si–Cl 4.32 Å, order 0.00", "reaction_enthalpy_at_298_K_kJ_mol": {"ωB97M-V": 207.3, "PW6B95-D3(BJ)": 181.6, "PBE0-D3(BJ)": 164.9, "r²SCAN-D4": 119.1, "CCSD(T)": 193.3, "range": "88.2 kJ/mol, 51% of their mean size", "signs": "agree"}, "of_which_zero_point_kJ_mol": -1.8, "reaction_entropy_at_298_K_J_mol_K": -111.7, "ωB97M-V_reaction_free_energy_at_1_bar_kJ_mol": {"100 °C": 249.7, "200 °C": 261.8, "300 °C": 273.8, "400 °C": 285.8}, "paths": [{"whole_spin": "singlet", "tries": 192, "path": "The lowest found, which DFT didn't confirm whole, so it has no rate. A lower one may exist.", "stages": [{"no_saddle_in_DFT": "The potential has one between the reactants' complex and the product. DFT converged one from it, but its descents didn't reach those minima.", "electronic_energy_of_the_potentials_saddle_over_the_free_reactants_kJ_mol": {"ωB97M-V": 10.5, "PW6B95-D3(BJ)": 0.7, "PBE0-D3(BJ)": -6.0, "r²SCAN-D4": -51.3, "range": "61.8 kJ/mol, 361% of their mean size", "signs": "differ"}}], "lowest_complexes_found": [{"what": "an intermediate with both the old and the new bonds, off the path that was found", "enthalpy_over_the_free_reactants_at_298_K_kJ_mol": {"ωB97M-V": -80.0, "PW6B95-D3(BJ)": -83.3, "PBE0-D3(BJ)": -87.7, "r²SCAN-D4": -107.9, "range": "27.9 kJ/mol, 31% of their mean size", "signs": "agree"}, "entropy_at_298_K_J_mol_K": -134.3, "parting": ["Si–Cl 2.11 Å, order 0.92"], "forming": ["Cu–Si 2.87 Å, order 0.11", "Cu–Cl 2.21 Å, order 0.50"], "charge_on_the_first_reactants_atoms_e": -0.16}]}, {"whole_spin": "triplet", "tries": 216, "path": "The lowest found. A lower one may exist.", "stages": [{"saddle_between": "the reactants' complex and the product, by descents in DFT", "imaginary_mode_cm-1": "97i", "enthalpy_over_the_free_reactants_at_298_K_kJ_mol": {"ωB97M-V": 252.4, "PW6B95-D3(BJ)": 229.0, "PBE0-D3(BJ)": 213.7, "r²SCAN-D4": 177.1, "CCSD(T)": 248.7, "range": "75.3 kJ/mol, 34% of their mean size", "signs": "agree"}, "of_which_zero_point_kJ_mol": -0.4, "entropy_at_298_K_J_mol_K": -128.5, "parting": ["Si–Cl 2.15 Å, order 0.88"], "forming": ["Cu–Si 2.70 Å, order 0.43", "Cu–Cl 2.42 Å, order 0.40"], "charge_on_the_first_reactants_atoms_e": 0.1, "spin_on_them": 1.46, "structure_Å": "Cu 0.00 0.00 0.00; Cl -1.28 1.52 -0.71; Cl -1.57 -1.73 0.64; Si 0.41 -2.53 0.86; H 0.02 -3.90 1.25; H 1.17 -1.94 1.98; Cl 1.46 -2.83 -0.88"}]}], "rates": {"whole_spin": "triplet", "caution": "The singlet path has no rate, and may lie lower, so the real rate may be far higher than the one given.", "°C": [100, 200, 300, 400], "log10_rate_constant_cm3_per_molecule_and_s": {"ωB97M-V": [-48.5, -41.0, -36.0, -32.5], "PW6B95-D3(BJ)": [-45.3, -38.4, -33.9, -30.7], "PBE0-D3(BJ)": [-43.1, -36.7, -32.5, -29.5], "r²SCAN-D4": [-38.0, -32.7, -29.2, -26.7], "CCSD(T)": [-48.0, -40.6, -35.7, -32.2], "range": [10.5, 8.3, 6.8, 5.8]}, "ωB97M-V_log10_chance_per_collision": [-39.0, -31.5, -26.6, -23.2], "ωB97M-V_limited_at_300_°C_by": "a saddle", "ωB97M-V_tunnelling_factor_at_the_highest_saddle": [1.0, 1.0, 1.0, 1.0]}, "doubts": ["A single product has to lose its energy in collisions, so at a reactor's low pressure the rate can be far lower, or the product may fall apart in another way.", "The singlet path has no rate, and may lie lower, so the real rate may be far higher than the one given.", "Some of these results are doubtful; see the notes after them."], "notes_on_the_results": {"caution": ["No singlet minimum was found for Cu(SiH2Cl)Cl2. In ωB97X-D3(BJ) every such start rearranged, the best to a form at least 287 kJ/mol lower, in which a new Cl–Si bond has formed. So the values below are for a high-lying triplet, and not for what the pair would really form."], "doubts": ["In ωB97X-D3(BJ) Cu(SiH2Cl)Cl2 has a singlet form at least 287 kJ/mol lower, in which a new Cl–Si bond has formed, so it may not last.", "The rate is the triplet path's, which the reactants in their lowest spins can reach only by a change of spin. That crossing wasn't calculated, and can make it far slower.", "In the product an atom bridges the metal and a Si (Si–Cl 2.64 Å, order 0.33; Si–H 1.60 Å, order 0.56), which its formula doesn't show.", "The product's values are for its lowest isomer, whose new ligands are 132° apart. The path may end in a higher isomer that has them side by side, and no way between the two was sought."]}, "run_times": ["search over shapes, conformers and spins, with the learned potential OrbMol-v2, 3 runs (2 to 7 atoms): 8 to 36 s each on 4 vCPUs (AMD EPYC, Intel Xeon).", "ωB97X-D3(BJ) relaxations and vibrations, and single points in four functionals, in PySCF, 4 runs (2 to 7 atoms): 22 to 2,858 s each on 16 vCPUs (AMD EPYC, Intel Xeon).", "ωB97X-D3(BJ) relaxations and vibrations, and single points in four functionals, in PySCF (5 atoms): 66 s on 4 vCPUs (AMD EPYC).", "search for a reaction's path, with the learned potential OrbMol-v2, 4 runs (7 atoms): 56 to 280 s each on 16 vCPUs (AMD EPYC, Intel Xeon).", "ωB97X-D3(BJ) saddle search and vibrations, and single points in four functionals, in PySCF, 2 runs (7 atoms): 982 to 1,647 s each on 8 vCPUs (AMD EPYC, Intel Xeon).", "ωB97X-D3(BJ) relaxation of a complex, its vibrations, and single points in four functionals, in PySCF (7 atoms): 217 s on 8 vCPUs (AMD EPYC).", "CCSD(T) in a triple-zeta basis, and MP2 in that and a quadruple-zeta one, in PySCF, 2 runs (7 atoms): 4,860 to 5,083 s each on 16 vCPUs (AMD EPYC, Intel Xeon).", "CCSD(T) in a triple-zeta basis, and MP2 in that and a quadruple-zeta one, in PySCF, 2 runs (2 to 5 atoms): 59 to 63 s each on 4 vCPUs (AMD EPYC)."]}